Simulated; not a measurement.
{"material": "R-3m RbYS₂(10-11) on Pn-3m SiC₂N₄(110)", "family": "junctions of semiconductors and insulators", "design": {"substrate": "SiC2N4", "film": "RbYS2", "fit": 1}, "method": "One abrupt interface between two stoichiometric slabs in vacuum, at 0 K, with the film strained to the substrate. Indices are on the axes of each space group's standard setting. Each crystal was relaxed beforehand in r²SCAN+rVV10 in VASP. The learned potential PET-MAD ranked its faces and endings, and with D3 chose the arrangement, and but for magnetic metals and some other magnets set the film's thinning and inner displacements and each slab's far face, which DFT holds as they are. r²SCAN+rVV10 in our DFT code (PAW, 480 eV, dipole correction) relaxed up to 6 Å on each side of the interface, and the same atoms of each slab alone, for up to three pairs of endings. The values are those of the pair with the highest work of separation less the cost of its two cuts, which is the potential's less what the bare slabs gain in DFT. That pair's bare substrate is then looked up in a table, made once beforehand, of the slabs that this library's calculations relaxed for the same cut of that face. The lowest in the same cell and on the same k-mesh is taken, unless one on another mesh, or in a smaller cell that tiles this one, is clearly lower. Any with more paired anions is passed over. Here that gives none that is over 0.05 J/m² lower than the search's own. The bare film is the search's own, and may not be its lowest. The film is then joined to the relaxed bare substrate again, as it is wherever under 0.5 J/m² of work is left. On that build the new cell ends 0.42 J/m² below the first, so it's reported, and its positions from the learned potential are that placing's. The single points of both bare slabs are then that build's too, as are the bulk runs that line the slabs up. HSE06's edges are from an earlier build, and keep the places that they have there against the middle of r²SCAN+rVV10's gap. Band edges are those of the unstrained bulk crystals in HSE06, plus any spin–orbit shift, lined up by the atoms' potentials in each slab's middle, and followed to the interface along any field there. The spin–orbit shifts of RbYS₂ are from r²SCAN in VASP. For RbYS₂, VASP's first run ended with a residual of over 0.02 in its density, so the shifts are a second's, which left the kinetic energy's density unmixed.", "check_against_measurements": {"summary": "The valence offsets were compared with published measurements on 103 pairs, whatever face was measured, and the conduction offsets on 40, many of them derived from measured gaps. They were 0.91 and 0.93 eV off (root mean square). Half of the valence offsets were within 0.38 eV, but 19 missed by over 1 eV, and the worst by 3.9 eV. Sorted afterwards, those with a face that is said to be made neutral by a partly filled plane, or with a warning of a field, did no better than predicting no change, and those with a gap of over 6 eV were about 1.2 eV off. The work and the dipole are unchecked. About a fifth of the library was added after this comparison: most of its magnets, ordered alloys and semimetals, every crystal of over 24 atoms, and those with Pr, Nd or a noble gas.", "properties": {"valence offset": {"bar": "missed, with a mean error in a change of 0.92 eV, against a bar of 0.35 and 1.76 for predicting no change", "least_change_taken_as_resolved": "0.95 eV"}, "conduction offset": {"bar": "missed, with a mean error in a change of 0.70 eV, against a bar of 0.35 and 1.42 for predicting no change", "least_change_taken_as_resolved": "0.95 eV"}}}, "known_limit": "Our DFT code often warns that a k-mesh, which is shifted off Γ, lacks the crystal's symmetry. For 107 bulk crystals with that warning, the HSE06 gaps were within 0.1 eV of VASP's. Its effect on the slabs is untested.", "warnings": ["Nothing tests how far the two crystals would react in time, or whether this interface could be grown. Other faces, endings or oxygen contents can give very different values."], "caution": "Some of these results are doubtful; see the notes after them.", "substrate": {"formula": "SiC2N4", "space_group": "Pn-3m", "lattice_lengths_A": [6.639, 6.639, 6.639], "face": "(110)", "cells_in_the_ending": 1, "outer_planes_before_relaxing": "N, C at 1.0 Å, N at 2.0 Å (the cut goes through a plane of N₂, and leaves it partly filled, with N)", "on_the_relaxed_bare_face": "each element's outermost atom lies at a depth of 0.0 Å for N, 0.1 Å for C and 1.1 Å for Si", "hse06_gap_eV": 5.56, "r2scan_rvv10_gap_without_spin_orbit_coupling_eV": 4.79, "spin_orbit_coupling_included": false, "bare_ionisation_energy_eV": 7.37, "bare_electron_affinity_eV": 1.81}, "film": {"formula": "RbYS2", "space_group": "R-3m", "lattice_lengths_A": [4.047, 4.047, 22.85], "face": "(10-11)", "cells_in_the_ending": 2, "outer_planes_before_relaxing": "Rb, S₂ at 0.8 Å, Y₂ at 1.7 Å, S₂ at 2.7 Å", "on_the_relaxed_bare_face": "each element's outermost atom lies at a depth of 0.0 Å for Rb, 1.0 Å for S and 2.1 Å for Y", "note": "The lattice lengths are the unstrained crystal's, and the bare levels the strained film's.", "hse06_gap_eV": 3.23, "r2scan_rvv10_gap_without_spin_orbit_coupling_eV": 2.65, "spin_orbit_coupling_included": true, "bare_ionisation_energy_eV": 4.75, "bare_electron_affinity_eV": 1.52}, "fit": "4 cells of RbYS₂(10-11) on 2 of SiC₂N₄(110), with [2-31-1] along [1-10], in 124.7 Å² and 208 atoms; the film is strained by +4.5% and −4.3% in the plane and +0.2% along its normal", "values": {"valence_offset_eV": null, "conduction_offset_eV": null, "work_of_separation_J_per_m2": 0.17, "shortest_distance_across_A": 3.07, "interface_dipole_eV": null, "alignment": null}, "standard_errors": {}, "definitions": {"valence_offset_eV": "The film's valence edge less the substrate's.", "conduction_offset_eV": "The film's conduction edge less the substrate's.", "work_of_separation_J_per_m2": "The energy to part the interface into two relaxed slabs, with the film still strained.", "shortest_distance_across_A": "The shortest distance between an atom of the substrate and one of the film.", "interface_dipole_eV": "How far joining raises the film's levels against the substrate's, from where a common vacuum level puts them."}, "search": ["the learned potential PET-MAD, with D3's dispersion, relaxed 32 placings, and has a work of separation of −0.07 J/m² for the first joined cell, against its own bare slabs", "SiC₂N₄ ends, before relaxing and in one cell of its face, in N, C at 1.0 Å, N at 2.0 Å (the cut goes through a plane of N₂, and leaves it partly filled, with N)", "RbYS₂(10-11) is made neutral by a partly filled outer plane, and ends, before relaxing and in 2 cells of its face, in Rb, S₂ at 0.8 Å, Y₂ at 1.7 Å, S₂ at 2.7 Å"], "other_endings": [], "bonding": "shortest distance across 3.07 Å (Rb–N, the film's atom first); contacts within 1.17 times their covalent radii and 0.7 Å of both atoms' shortest: Rb–N 3.2 per nm² at 3.07–3.24 Å", "structure": {"cell_A": [[0.0, 9.39, 0.0], [-13.279, 0.0, 0.0], [0.0, 0.0, 53.76]], "symbols": "N C N Si Si C C N N N N N N C C N N Si Si C C N N N N N N C C N N Si Si C C N N N N N N C C N N Si Si C C N N N N N C N N C N Si Si C C N N N N N N C C N N Si Si C C N N N N N N C C N N Si Si C C N N N N N N C C N N Si Si C C N N N N N C N Rb S S Y Y S S Rb Rb S S Y Y S S Rb Rb S S Y Y S S Rb Rb S S Y Y S S Rb Rb S S Y Y S S Rb Rb S S Y Y S S Rb Rb S S Y Y S S Rb Rb S S Y Y S S Rb Rb S S Y Y S S Rb Rb S S Y Y S S Rb Rb S S Y Y S S Rb Rb S S Y Y S S Rb", "substrate_atoms": 112, "positions_from_the_learned_potential_A": [[-4.81, 4.97, 6.58], [-5.18, 5.06, 7.7], [-5.51, 5.14, 8.93], [-6.69, 5.15, 10.03], [-2.95, 0.44, 10.56], [-1.91, 7.36, 10.16], [-1.57, 2.67, 9.92], [-2.76, 8.24, 10.4], [-1.18, 6.46, 9.95], [-1.98, 1.5, 9.81], [-1.09, 3.74, 9.99], [-4.21, 1.0, 11.46], [-6.12, 5.23, 11.62], [-4.94, 0.45, 12.28], [-5.18, 4.98, 12.35], [-5.67, 0.0, 13.09], [-4.29, 4.69, 13.09], [-6.64, 0.0, 14.46], [-3.32, 4.69, 14.46], [-1.66, 2.35, 14.46], [-1.66, 7.04, 14.46], [-2.35, 3.33, 14.46], [-0.97, 1.37, 14.46], [-2.35, 6.06, 14.46], [-0.97, 8.02, 14.46], [-4.29, 4.69, 15.82], [-5.67, 0.0, 15.82], [-4.98, 4.69, 16.8], [-4.98, 0.0, 16.8], [-5.67, 4.69, 17.79], [-4.29, 0.0, 17.79], [-6.64, 4.69, 19.15], [-3.32, 0.0, 19.15], [-1.66, 7.04, 19.15], [-1.66, 2.35, 19.15], [-2.35, 8.02, 19.15], [-0.97, 6.06, 19.15], [-2.35, 1.37, 19.15], [-0.97, 3.33, 19.15], [-4.31, 0.01, 20.52], [-5.66, 4.69, 20.53], [-5.26, 8.99, 21.13], [-4.72, 5.12, 21.14], [-6.24, 8.59, 21.72], [-3.76, 5.55, 21.74], [-6.96, 8.49, 23.26], [-3.06, 5.52, 23.29], [-2.2, 2.89, 23.35], [-1.29, 7.6, 23.47], [-2.69, 3.93, 23.72], [-1.78, 1.81, 23.01], [-1.66, 6.46, 23.26], [-0.86, 8.69, 23.72], [-5.84, 7.88, 24.39], [-5.0, 7.0, 24.37], [-4.16, 6.13, 24.43], [-11.44, 4.97, 6.58], [-11.82, 5.06, 7.7], [-12.14, 5.14, 8.93], [-0.05, 5.15, 10.03], [-9.59, 0.44, 10.56], [-8.55, 7.36, 10.16], [-8.21, 2.67, 9.92], [-9.4, 8.24, 10.4], [-7.82, 6.46, 9.95], [-8.62, 1.5, 9.81], [-7.73, 3.74, 9.99], [-10.85, 1.0, 11.46], [-12.75, 5.23, 11.62], [-11.58, 0.45, 12.28], [-11.82, 4.98, 12.35], [-12.31, 0.0, 13.09], [-10.92, 4.69, 13.09], [0.0, 0.0, 14.46], [-9.96, 4.69, 14.46], [-8.3, 2.35, 14.46], [-8.3, 7.04, 14.46], [-8.99, 3.33, 14.46], [-7.61, 1.37, 14.46], [-8.99, 6.06, 14.46], [-7.61, 8.02, 14.46], [-10.92, 4.69, 15.82], [-12.31, 0.0, 15.82], [-11.62, 4.69, 16.8], [-11.62, 0.0, 16.8], [-12.31, 4.69, 17.79], [-10.92, 0.0, 17.79], [0.0, 4.69, 19.15], [-9.96, 0.0, 19.15], [-8.3, 7.04, 19.15], [-8.3, 2.35, 19.15], [-8.99, 8.02, 19.15], [-7.61, 6.06, 19.15], [-8.99, 1.37, 19.15], [-7.61, 3.33, 19.15], [-10.95, 9.38, 20.52], [-12.29, 4.71, 20.52], [-11.96, 0.34, 21.07], [-11.31, 4.3, 21.08], [-12.99, 0.68, 21.61], [-10.3, 3.9, 21.63], [-0.42, 0.83, 23.15], [-9.67, 3.79, 23.21], [-7.91, 1.69, 23.45], [-8.73, 6.38, 23.43], [-8.31, 2.79, 23.16], [-7.44, 0.62, 23.78], [-9.23, 5.33, 23.75], [-8.3, 7.47, 23.13], [-12.58, 1.49, 24.24], [-11.71, 2.33, 24.21], [-10.85, 3.18, 24.27], [-12.81, 5.81, 47.18], [-13.15, 8.78, 46.13], [-9.88, 6.48, 46.13], [-0.8, 1.65, 45.06], [-4.09, 4.07, 45.03], [-1.34, 4.29, 44.37], [-4.75, 6.63, 44.3], [-1.53, 7.36, 43.68], [-11.34, 4.99, 43.57], [-1.36, 0.99, 42.56], [-11.29, 8.03, 42.56], [-2.0, 3.54, 41.73], [-5.34, 5.88, 41.72], [-2.73, 6.02, 40.81], [-12.69, 3.67, 40.81], [-2.71, 9.04, 40.0], [-12.67, 6.69, 40.0], [-2.7, 2.68, 39.19], [-6.02, 5.02, 39.19], [-3.37, 5.14, 38.27], [-0.05, 2.79, 38.27], [-4.04, 7.6, 37.34], [-0.72, 5.25, 37.34], [-10.67, 5.92, 36.53], [-0.71, 8.27, 36.53], [-4.01, 4.25, 35.72], [-0.69, 1.91, 35.72], [-4.69, 6.72, 34.79], [-1.37, 4.37, 34.79], [-12.0, 4.48, 33.87], [-2.04, 6.83, 33.87], [-11.98, 7.5, 33.06], [-2.03, 0.46, 33.06], [-5.33, 5.83, 32.25], [-2.01, 3.48, 32.25], [-12.68, 3.63, 31.33], [-2.74, 5.96, 31.33], [-0.09, 6.17, 30.5], [-3.37, 8.52, 30.5], [-0.04, 9.21, 29.49], [-9.83, 6.84, 29.38], [-13.26, 2.88, 28.75], [-3.4, 5.21, 28.69], [-0.64, 5.43, 28.03], [-3.93, 7.86, 28.01], [-1.49, 7.72, 26.93], [-11.5, 5.42, 26.93], [-11.82, 8.41, 25.9], [-6.17, 1.12, 47.18], [-6.51, 4.08, 46.13], [-3.24, 1.79, 46.13], [-7.44, 6.34, 45.06], [-10.73, 8.77, 45.03], [-7.98, 8.99, 44.37], [-11.39, 1.93, 44.3], [-8.17, 2.66, 43.68], [-4.7, 0.29, 43.57], [-8.0, 5.68, 42.56], [-4.65, 3.34, 42.56], [-8.64, 8.24, 41.73], [-11.98, 1.18, 41.72], [-9.37, 1.33, 40.81], [-6.05, 8.37, 40.81], [-9.35, 4.35, 40.0], [-6.03, 2.0, 40.0], [-9.34, 7.37, 39.19], [-12.66, 0.33, 39.19], [-10.01, 0.44, 38.27], [-6.69, 7.49, 38.27], [-10.68, 2.9, 37.34], [-7.36, 0.56, 37.34], [-4.03, 1.23, 36.53], [-7.35, 3.58, 36.53], [-10.65, 8.95, 35.72], [-7.33, 6.6, 35.72], [-11.33, 2.02, 34.79], [-8.01, 9.06, 34.79], [-5.36, 9.18, 33.87], [-8.68, 2.13, 33.87], [-5.35, 2.81, 33.06], [-8.66, 5.16, 33.06], [-11.97, 1.14, 32.25], [-8.65, 8.18, 32.25], [-6.04, 8.32, 31.33], [-9.38, 1.26, 31.33], [-6.73, 1.47, 30.5], [-10.02, 3.82, 30.5], [-6.67, 4.52, 29.49], [-3.2, 2.15, 29.38], [-6.62, 7.57, 28.76], [-10.03, 0.52, 28.69], [-7.29, 0.74, 28.03], [-10.56, 3.16, 28.01], [-8.13, 3.03, 26.94], [-4.86, 0.72, 26.93], [-5.17, 3.69, 25.88]], "relaxed_positions_A": [[-4.81, 4.97, 6.58], [-5.18, 5.06, 7.7], [-5.51, 5.14, 8.93], [-6.69, 5.15, 10.03], [-2.95, 0.44, 10.56], [-1.91, 7.36, 10.16], [-1.57, 2.67, 9.92], [-2.76, 8.24, 10.4], [-1.18, 6.46, 9.95], [-1.98, 1.5, 9.81], [-1.09, 3.74, 9.99], [-4.21, 1.0, 11.46], [-6.12, 5.23, 11.62], [-4.94, 0.45, 12.28], [-5.18, 4.98, 12.35], [-5.67, 0.0, 13.09], [-4.29, 4.69, 13.09], [-6.64, 0.0, 14.46], [-3.32, 4.69, 14.46], [-1.66, 2.35, 14.46], [-1.66, 7.04, 14.46], [-2.35, 3.33, 14.46], [-0.97, 1.37, 14.46], [-2.35, 6.06, 14.46], [-0.97, 8.02, 14.46], [-4.29, 4.69, 15.82], [-5.67, 0.0, 15.82], [-4.98, 4.69, 16.8], [-4.98, 0.0, 16.8], [-5.67, 4.69, 17.79], [-4.29, 0.0, 17.79], [-6.64, 4.69, 19.15], [-3.32, 0.0, 19.15], [-1.66, 7.04, 19.15], [-1.66, 2.35, 19.15], [-2.35, 8.02, 19.15], [-0.97, 6.06, 19.15], [-2.35, 1.37, 19.15], [-0.97, 3.33, 19.15], [-4.32, 0.0, 20.51], [-5.66, 4.68, 20.53], [-5.38, 9.1, 21.0], [-4.68, 5.05, 21.12], [-6.46, 8.82, 21.48], [-3.67, 5.38, 21.71], [-7.1, 8.66, 23.05], [-3.03, 5.64, 23.26], [-2.05, 3.11, 23.5], [-1.26, 7.78, 23.31], [-2.55, 4.14, 23.9], [-1.62, 2.05, 23.15], [-1.74, 6.69, 23.09], [-0.68, 8.82, 23.49], [-5.97, 7.9, 24.04], [-5.11, 7.07, 24.13], [-4.25, 6.22, 24.31], [-11.44, 4.97, 6.58], [-11.82, 5.06, 7.7], [-12.14, 5.14, 8.93], [-0.05, 5.15, 10.03], [-9.59, 0.44, 10.56], [-8.55, 7.36, 10.16], [-8.21, 2.67, 9.92], [-9.4, 8.24, 10.4], [-7.82, 6.46, 9.95], [-8.62, 1.5, 9.81], [-7.73, 3.74, 9.99], [-10.85, 1.0, 11.46], [-12.75, 5.23, 11.62], [-11.58, 0.45, 12.28], [-11.82, 4.98, 12.35], [-12.31, 0.0, 13.09], [-10.92, 4.69, 13.09], [0.0, 0.0, 14.46], [-9.96, 4.69, 14.46], [-8.3, 2.35, 14.46], [-8.3, 7.04, 14.46], [-8.99, 3.33, 14.46], [-7.61, 1.37, 14.46], [-8.99, 6.06, 14.46], [-7.61, 8.02, 14.46], [-10.92, 4.69, 15.82], [-12.31, 0.0, 15.82], [-11.62, 4.69, 16.8], [-11.62, 0.0, 16.8], [-12.31, 4.69, 17.79], [-10.92, 0.0, 17.79], [0.0, 4.69, 19.15], [-9.96, 0.0, 19.15], [-8.3, 7.04, 19.15], [-8.3, 2.35, 19.15], [-8.99, 8.02, 19.15], [-7.61, 6.06, 19.15], [-8.99, 1.37, 19.15], [-7.61, 3.33, 19.15], [-10.97, 9.4, 20.51], [-12.29, 4.71, 20.52], [-11.94, 0.53, 21.01], [-11.25, 4.39, 21.05], [-12.9, 1.05, 21.53], [-10.2, 4.09, 21.58], [-0.29, 1.0, 23.09], [-9.53, 3.96, 23.14], [-7.82, 1.89, 23.35], [-8.81, 6.6, 23.32], [-8.12, 3.02, 23.03], [-7.45, 0.79, 23.68], [-9.16, 5.51, 23.69], [-8.53, 7.74, 22.99], [-12.37, 1.48, 24.2], [-11.53, 2.37, 24.12], [-10.69, 3.22, 24.14], [-12.77, 5.7, 46.92], [-13.1, 8.66, 45.88], [-9.84, 6.37, 45.88], [-0.76, 1.53, 44.8], [-4.05, 3.96, 44.77], [-1.3, 4.18, 44.11], [-4.71, 6.51, 44.05], [-1.49, 7.24, 43.42], [-11.3, 4.87, 43.32], [-1.32, 0.87, 42.31], [-11.25, 7.92, 42.3], [-1.96, 3.43, 41.48], [-5.3, 5.76, 41.47], [-2.69, 5.9, 40.56], [-12.64, 3.56, 40.56], [-2.67, 8.93, 39.75], [-12.63, 6.58, 39.75], [-2.66, 2.56, 38.94], [-5.98, 4.91, 38.94], [-3.33, 5.02, 38.01], [-0.01, 2.67, 38.01], [-4.0, 7.48, 37.08], [-0.68, 5.14, 37.08], [-10.63, 5.81, 36.28], [-0.67, 8.16, 36.28], [-3.97, 4.14, 35.47], [-0.65, 1.79, 35.47], [-4.65, 6.6, 34.54], [-1.33, 4.25, 34.54], [-11.96, 4.37, 33.61], [-2.0, 6.71, 33.61], [-11.94, 7.39, 32.8], [-1.98, 0.35, 32.8], [-5.29, 5.72, 32.0], [-1.97, 3.37, 32.0], [-12.64, 3.51, 31.08], [-2.7, 5.84, 31.08], [-0.05, 6.04, 30.25], [-3.33, 8.39, 30.24], [0.02, 9.09, 29.23], [-9.8, 6.72, 29.13], [-13.22, 2.74, 28.5], [-3.36, 5.08, 28.46], [-0.62, 5.3, 27.78], [-3.89, 7.71, 27.75], [-1.45, 7.58, 26.69], [-11.48, 5.3, 26.71], [-11.68, 8.3, 25.74], [-6.13, 1.0, 46.92], [-6.47, 3.97, 45.88], [-3.2, 1.67, 45.88], [-7.4, 6.23, 44.8], [-10.69, 8.65, 44.77], [-7.93, 8.87, 44.11], [-11.35, 1.82, 44.05], [-8.13, 2.55, 43.42], [-4.66, 0.18, 43.32], [-7.96, 5.57, 42.31], [-4.61, 3.22, 42.3], [-8.6, 8.12, 41.48], [-11.94, 1.07, 41.47], [-9.33, 1.21, 40.56], [-6.01, 8.25, 40.56], [-9.31, 4.23, 39.75], [-5.99, 1.88, 39.75], [-9.3, 7.25, 38.94], [-12.62, 0.21, 38.94], [-9.97, 0.33, 38.01], [-6.65, 7.37, 38.01], [-10.64, 2.79, 37.08], [-7.32, 0.44, 37.08], [-3.99, 1.11, 36.28], [-7.31, 3.46, 36.28], [-10.61, 8.83, 35.47], [-7.29, 6.49, 35.47], [-11.29, 1.91, 34.54], [-7.97, 8.95, 34.54], [-5.32, 9.06, 33.61], [-8.64, 2.02, 33.61], [-5.3, 2.69, 32.8], [-8.62, 5.04, 32.8], [-11.93, 1.02, 32.0], [-8.61, 8.06, 32.0], [-6.0, 8.2, 31.08], [-9.33, 1.15, 31.08], [-6.68, 1.35, 30.23], [-9.97, 3.7, 30.24], [-6.64, 4.4, 29.24], [-3.14, 2.0, 29.11], [-6.59, 7.45, 28.49], [-9.98, 0.4, 28.43], [-7.23, 0.62, 27.76], [-10.54, 3.04, 27.76], [-8.1, 2.92, 26.68], [-4.8, 0.59, 26.67], [-5.08, 3.63, 25.77]], "largest_force_eV_per_A": 0.247}, "notes_on_the_results": {"warnings": ["Alone, the slab of SiC₂N₄ has states deep in its gap, as a face that isn't fully reconstructed does. Its bare levels, the dipole and the work may therefore be far from a real surface's, and so may the line-up where the crystals hardly bond.", "RbYS₂'s bare levels, and so the dipole, are those of its partly filled plane, and may be far from a real surface's. So may the line-up, where the crystals hardly bond.", "The joined cell has rearranged, moving an atom of N in SiC₂N₄ by 3.9 Å, and another search could end elsewhere.", "Alone, the slab of SiC₂N₄ has rearranged, moving an atom of N by 3.7 Å, much as in the joined cell. Its bare levels are that slab's, and the work is measured against it.", "In the joined cell, through much of the slab of SiC₂N₄, some distances between neighbours have changed by about 0.5 Å beyond any strain, so it may no longer have the structure that is named.", "The comparison with measurements had each search's own bare slabs and joined cell, so it doesn't test a work that is found this way."], "why_null": "Values of valence_offset_eV, conduction_offset_eV, interface_dipole_eV and alignment that aren't known to be sound are left out."}, "run_times": ["structure search with the learned potential PET-MAD and D3 (208 atoms): 942 s on 16 vCPUs (AMD EPYC).", "r²SCAN+rVV10 potentials and edges of a bulk crystal in our DFT code, 2 runs (4 to 14 atoms): 5 to 6 s each on 16 vCPUs (AMD EPYC, Intel Xeon).", "HSE06 band edges of a bulk crystal in our DFT code, 2 runs (4 to 14 atoms): 7 s each on 16 vCPUs (AMD EPYC).", "r²SCAN+rVV10 relaxation of a slab in our DFT code, 5 runs (96 to 208 atoms): 71 to 3,328 s each on 16 vCPUs (Intel Xeon).", "r²SCAN+rVV10 single point of a slab in our DFT code, 3 runs (96 to 208 atoms): 55 to 259 s each on 16 vCPUs (Intel Xeon).", "r²SCAN+rVV10 single point of a slab in our DFT code, 2 runs (208 atoms): 149 to 511 s each on 16 vCPUs (AMD EPYC, Intel Xeon).", "r²SCAN+rVV10 single point of a slab in our DFT code, 2 runs (96 to 112 atoms): 56 to 98 s each on 8 vCPUs (AMD EPYC, Intel Xeon).", "potentials and band edges of a bulk crystal in our DFT code, in r²SCAN+rVV10, 2 runs (4 to 14 atoms): 4 to 5 s each on 16 vCPUs (AMD EPYC).", "search of a film's placings with the learned potential PET-MAD and D3 (208 atoms): 141 s on 16 vCPUs (AMD EPYC).", "r²SCAN+rVV10 relaxation of a slab in our DFT code (208 atoms): 409 s on 32 vCPUs (AMD EPYC).", "HSE06 band edges of SiC₂N₄, at listed points and over the zone, in our DFT code (14 atoms): 13 s on 16 vCPUs (AMD EPYC).", "HSE06 band edges of RbYS₂, at listed points and over the zone, in our DFT code (4 atoms): 12 s on 16 vCPUs (AMD EPYC)."]}